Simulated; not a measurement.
{"material": "P-3m1 Ba₅Ta₄O₁₅(0001) on Fm-3m Rb₂Se(111)", "family": "junctions of semiconductors and insulators", "design": {"substrate": "Rb2Se", "film": "Ba5Ta4O15", "fit": 1}, "method": "One abrupt interface between two stoichiometric slabs in vacuum, at 0 K, with the film strained to the substrate. Indices are on the axes of each space group's standard setting. Each crystal was relaxed beforehand in r²SCAN+rVV10 in VASP. The learned potential PET-MAD ranked its faces and endings, and with D3 chose the arrangement, and but for magnetic metals and some other magnets set the film's thinning and inner displacements and each slab's far face, which DFT holds as they are. r²SCAN+rVV10 in our DFT code (PAW, 480 eV, dipole correction) relaxed up to 6 Å on each side of the interface, and the same atoms of each slab alone, for up to three pairs of endings. The values are those of the pair with the highest work of separation less the cost of its two cuts, which is the potential's less what the bare slabs gain in DFT. Band edges are those of the unstrained bulk crystals in HSE06, plus any spin–orbit shift from r²SCAN in VASP, lined up by the atoms' potentials in each slab's middle, and followed to the interface along any field there.", "check_against_measurements": {"summary": "The valence offsets were compared with published measurements on 103 pairs, whatever face was measured, and the conduction offsets on 40, many of them derived from measured gaps. They were 0.91 and 0.93 eV off (root mean square). Half of the valence offsets were within 0.38 eV, but 19 missed by over 1 eV, and the worst by 3.9 eV. Sorted afterwards, those with a face that is said to be made neutral by a partly filled plane, or with a warning of a field, did no better than predicting no change, and those with a gap of over 6 eV were about 1.2 eV off. The work and the dipole are unchecked. About a fifth of the library was added after this comparison: most of its magnets, ordered alloys and semimetals, every crystal of over 24 atoms, and those with Pr, Nd or a noble gas.", "properties": {"valence offset": {"bar": "missed, with a mean error in a change of 0.92 eV, against a bar of 0.35 and 1.76 for predicting no change", "least_change_taken_as_resolved": "0.95 eV"}, "conduction offset": {"bar": "missed, with a mean error in a change of 0.70 eV, against a bar of 0.35 and 1.42 for predicting no change", "least_change_taken_as_resolved": "0.95 eV"}}}, "known_limit": "Our DFT code often warns that a k-mesh, which is shifted off Γ, lacks the crystal's symmetry. For 107 bulk crystals with that warning, the HSE06 gaps were within 0.1 eV of VASP's. Its effect on the slabs is untested.", "warnings": ["Nothing tests how far the two crystals would react in time, or whether this interface could be grown. Other faces, endings or oxygen contents can give very different values."], "substrate": {"formula": "Rb2Se", "space_group": "Fm-3m", "lattice_lengths_A": [7.993, 7.993, 7.993], "face": "(111)", "cells_in_the_ending": 1, "outer_planes_before_relaxing": "Rb, Se at 1.2 Å, Rb at 2.3 Å", "on_the_relaxed_bare_face": "each element's outermost atom lies at a depth of 0.0 Å for Rb and 1.2 Å for Se", "hse06_gap_eV": 2.63, "r2scan_rvv10_gap_without_spin_orbit_coupling_eV": 2.12, "spin_orbit_coupling_included": true, "bare_ionisation_energy_eV": 3.42, "bare_electron_affinity_eV": 0.79}, "film": {"formula": "Ba5Ta4O15", "space_group": "P-3m1", "lattice_lengths_A": [5.779, 5.779, 11.782], "face": "(0001)", "cells_in_the_ending": 1, "outer_planes_before_relaxing": "Ba, O₃ at 0.5 Å, Ta at 1.4 Å, BaO₃ at 2.8 Å", "on_the_relaxed_bare_face": "each element's outermost atom lies at a depth of 0.0 Å for Ba, 0.4 Å for O and 1.2 Å for Ta", "note": "The lattice lengths are the unstrained crystal's, and the bare levels the strained film's.", "hse06_gap_eV": 4.35, "r2scan_rvv10_gap_without_spin_orbit_coupling_eV": 3.53, "spin_orbit_coupling_included": true, "bare_ionisation_energy_eV": 5.46, "bare_electron_affinity_eV": 1.11}, "fit": "1 cell of Ba₅Ta₄O₁₅(0001) on 1 of Rb₂Se(111), with [2-1-10] along [10-1], in 27.7 Å² and 60 atoms; the film is strained by −2.2% and −2.2% in the plane and +2.1% along its normal", "values": {"valence_offset_eV": -2.07, "conduction_offset_eV": -0.36, "work_of_separation_J_per_m2": 0.95, "shortest_distance_across_A": 2.84, "interface_dipole_eV": -0.03, "alignment": "staggered (type II), with the lower conduction edge in Ba₅Ta₄O₁₅ and the higher valence edge in Rb₂Se"}, "standard_errors": {}, "definitions": {"valence_offset_eV": "The film's valence edge less the substrate's.", "conduction_offset_eV": "The film's conduction edge less the substrate's.", "work_of_separation_J_per_m2": "The energy to part the interface into two relaxed slabs, with the film still strained.", "shortest_distance_across_A": "The shortest distance between an atom of the substrate and one of the film.", "interface_dipole_eV": "How far joining raises the film's levels against the substrate's, from where a common vacuum level puts them."}, "search": ["the learned potential PET-MAD, with D3's dispersion, relaxed 32 placings, and has a work of separation of 0.94 J/m² for this one", "Rb₂Se ends, before relaxing and in one cell of its face, in Rb, Se at 1.2 Å, Rb at 2.3 Å", "Ba₅Ta₄O₁₅ ends, before relaxing and in one cell of its face, in Ba, O₃ at 0.5 Å, Ta at 1.4 Å, BaO₃ at 2.8 Å"], "other_endings": [], "bonding": "shortest distance across 2.84 Å (O–Rb, the film's atom first); contacts within 1.17 times their covalent radii and 0.7 Å of both atoms' shortest: O–Rb 10.8 per nm² at 2.84 Å, Ba–Se 3.6 per nm² at 3.18 Å", "structure": {"cell_A": [[5.652, 0.0, 0.0], [-2.826, 4.894, 0.0], [0.0, 0.0, 53.76]], "symbols": "Rb Se Rb Rb Se Rb Rb Se Rb Rb Se Rb Ba O O O Ta Ba O O O Ta Ba O O O Ta O O O Ba Ta O O O Ba Ba O O O Ta Ba O O O Ta Ba O O O Ta O O O Ba Ta O O O Ba", "substrate_atoms": 12, "positions_from_the_learned_potential_A": [[-0.0, 3.27, 6.7], [-0.0, 0.01, 7.87], [2.83, 1.64, 9.08], [0.0, 0.0, 11.37], [2.83, 1.63, 12.52], [0.0, 3.26, 13.68], [2.83, 1.63, 15.99], [0.0, 3.26, 17.14], [0.0, 0.0, 18.29], [0.0, 3.27, 20.65], [0.0, 0.0, 21.67], [2.83, 1.64, 22.94], [2.84, 1.65, 47.06], [-1.49, 3.89, 46.6], [0.22, 1.67, 46.6], [1.3, 4.26, 46.61], [0.01, 3.28, 45.74], [0.01, 0.01, 44.55], [1.46, 2.49, 44.25], [2.79, 0.02, 44.25], [-1.39, 2.41, 44.25], [2.84, 1.64, 43.2], [0.01, 3.27, 41.96], [2.84, 3.27, 41.96], [1.43, 0.83, 41.96], [4.25, 0.82, 41.96], [0.01, 0.01, 40.71], [-1.41, 4.09, 39.67], [0.01, 1.64, 39.67], [1.43, 4.09, 39.67], [2.84, 1.64, 39.41], [0.01, 3.27, 38.2], [1.45, 2.53, 37.31], [-0.07, 4.89, 37.31], [-1.35, 2.39, 37.31], [0.01, 0.01, 36.74], [2.84, 1.64, 35.15], [-1.43, 4.01, 34.57], [0.1, 1.66, 34.57], [1.37, 4.16, 34.57], [0.01, 3.27, 33.68], [0.01, 0.01, 32.47], [1.43, 2.45, 32.22], [2.83, 0.01, 32.21], [-1.4, 2.45, 32.22], [2.84, 1.64, 31.17], [0.01, 3.27, 29.93], [2.84, 3.27, 29.93], [1.43, 0.83, 29.93], [4.25, 0.82, 29.93], [0.01, 0.01, 28.69], [-1.41, 4.09, 27.63], [0.01, 1.63, 27.63], [1.43, 4.09, 27.63], [2.84, 1.64, 27.36], [0.01, 3.28, 26.16], [1.41, 2.47, 25.28], [0.01, 4.89, 25.27], [-1.39, 2.47, 25.27], [0.01, 0.01, 24.87]], "relaxed_positions_A": [[-0.0, 3.27, 6.7], [-0.0, 0.01, 7.87], [2.83, 1.64, 9.08], [0.0, 0.0, 11.37], [2.83, 1.63, 12.52], [0.0, 3.26, 13.68], [2.83, 1.63, 15.99], [0.0, 3.26, 17.14], [0.0, 0.0, 18.29], [0.01, 3.27, 20.63], [0.01, 0.01, 21.69], [2.83, 1.64, 22.96], [2.84, 1.64, 47.07], [-1.49, 3.89, 46.61], [0.22, 1.67, 46.61], [1.3, 4.26, 46.61], [0.01, 3.27, 45.74], [0.01, 0.01, 44.55], [1.46, 2.49, 44.25], [2.79, 0.02, 44.25], [-1.39, 2.41, 44.25], [2.84, 1.64, 43.21], [0.01, 3.27, 41.96], [2.84, 3.27, 41.96], [1.42, 0.83, 41.96], [4.25, 0.82, 41.96], [0.01, 0.01, 40.72], [-1.41, 4.09, 39.67], [0.01, 1.64, 39.67], [1.43, 4.09, 39.67], [2.84, 1.64, 39.41], [0.01, 3.27, 38.2], [1.45, 2.53, 37.32], [-0.07, 4.89, 37.31], [-1.35, 2.39, 37.32], [0.01, 0.01, 36.74], [2.84, 1.64, 35.15], [-1.43, 4.0, 34.57], [0.1, 1.66, 34.57], [1.36, 4.16, 34.57], [0.01, 3.27, 33.68], [0.01, 0.01, 32.47], [1.43, 2.45, 32.22], [2.83, 0.01, 32.22], [-1.4, 2.45, 32.22], [2.84, 1.64, 31.17], [0.01, 3.27, 29.93], [2.84, 3.27, 29.93], [1.42, 0.83, 29.93], [4.25, 0.82, 29.93], [0.01, 0.01, 28.69], [-1.41, 4.09, 27.64], [0.01, 1.63, 27.64], [1.43, 4.09, 27.64], [2.84, 1.64, 27.37], [0.01, 3.27, 26.16], [1.41, 2.46, 25.28], [0.01, 4.89, 25.28], [-1.39, 2.46, 25.28], [0.01, 0.01, 24.87]], "largest_force_eV_per_A": 0.053}, "run_times": ["structure search with the learned potential PET-MAD and D3 (60 atoms): 248 s on 16 vCPUs (AMD EPYC).", "r²SCAN+rVV10 potentials and edges of a bulk crystal in our DFT code, 2 runs (3 to 24 atoms): 5 to 6 s each on 16 vCPUs (AMD EPYC).", "HSE06 band edges of a bulk crystal in our DFT code (3 atoms): 5 s on 16 vCPUs (AMD EPYC).", "HSE06 band edges of a bulk crystal in our DFT code (24 atoms): 8 s on 60 vCPUs (AMD EPYC).", "r²SCAN+rVV10 relaxation of a slab in our DFT code, 3 runs (12 to 60 atoms): 40 to 89 s each on 16 vCPUs (AMD EPYC, Intel Xeon).", "r²SCAN+rVV10 single point of a slab in our DFT code, 3 runs (12 to 60 atoms): 9 to 47 s each on 16 vCPUs (AMD EPYC)."]}